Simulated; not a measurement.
{"formula": "GeAs2O7", "space_group": "P-1", "property": "surface energy and band edges", "of": {"face": "(0 1 -1)", "termination": "O, with As at 1.63 Å, O at 1.83 Å and O at 2.27 Å beneath it as cut"}, "method": {"name": "r²SCAN on a slab", "program": "dft"}, "notes": ["The cut isn't flat, but goes round some atoms.", "The cut breaks 4.0 Ge–O (1.88 Å) bonds per nm², for the two new faces together.", "The slab is bare and stoichiometric. A learned potential (PET-OMat) chose its cut and starting positions, from which r²SCAN relaxed it, with its middle held.", "The remaining notes are on the crystal's structure and ground state.", "The gap in r²SCAN is typically 20 to 30% too narrow, by our tests."], "caution": "Some of these results are doubtful; see the notes after them.", "structure": {"cell": {"a": 4.831, "b": 7.012, "c": 7.926, "alpha": 90.84, "beta": 92.68, "gamma": 104.26}, "sites": [["Ge", "1a", 0, 0, 0], ["Ge", "1h", 0.5, 0.5, 0.5], ["As", "2i", 0.0267, 0.6346, 0.2589], ["As", "2i", 0.3987, 0.7642, 0.8084], ["O", "2i", 0.1426, 0.8384, 0.1498], ["O", "2i", 0.1501, 0.3387, 0.5699], ["O", "2i", 0.1949, 0.5398, 0.8786], ["O", "2i", 0.2091, 0.9326, 0.822], ["O", "2i", 0.311, 0.2088, 0.0619], ["O", "2i", 0.3205, 0.5535, 0.2997], ["O", "2i", 0.4425, 0.7309, 0.6022]], "relaxed_in": "r²SCAN", "starting_structure": "a guess, made by putting other elements into another crystal's structure, and relaxing or resizing it with learned potentials", "slab": {"atoms": 60, "thickness_A": 15.7, "surface_cell": {"a": 4.83, "b": 10.51, "gamma": 78.5}}}, "values": {"surface_energy_J_per_m2": null, "ionisation_energy_eV": null, "electron_affinity_eV": null}, "ground_state": {"method": "r²SCAN", "program": "dft", "energy_above_hull_meV_per_atom": 0, "magnetic_order": "none"}, "notes_on_the_results": {"notes": ["More than 3.5 Å below the face, neighbouring atoms move 0.6 Å against each other as the slab relaxes, so it may no longer be a piece of this crystal. So its figures are unreliable, and none is given as a value."], "on_the_method": {"known_error": "None applies, since it gives no value."}}, "run_times": {"this_property": ["The learned potential PET-OMat, first guess at the structure, which DFT may not use (20 atoms): 9 s on 4 vCPUs (Intel Xeon).", "The learned potential PET-OMat, screening and relaxations of candidate slabs, 3 runs (at most 128 atoms): from 2.7 min (1 face) to 16 min (14 faces) on 16 vCPUs, summing to 26 min.", "r²SCAN relaxation in a fixed cell, 6 runs (cell with vacuum): from 32 s (40 atoms, 8 k-points, 5 steps) to 2.0 min (120 atoms, 6 k-points, 9 steps) on 16 vCPUs, summing to 6.5 min.", "r²SCAN single point, 11 runs: from 7 s (20 atoms, 63 k-points) to 59 s (100 atoms, 9 k-points, cell with vacuum) on 16 vCPUs, summing to 5.1 min.", "r²SCAN single point with band energies, 3 runs (cell with vacuum): from 94 s (60 atoms, 18 k-points, bands at 22 k-points) to 2.3 min (100 atoms, 9 k-points, bands at 17 k-points) on 16 vCPUs, summing to 5.9 min.", "r²SCAN single point with band energies, 2 runs (20 atoms, bands at 1 k-point): 12 s (24 k-points) and 13 s (30 k-points) on 4 vCPUs (Intel Xeon).", "HSE06 single point with band energies (20 atoms, 24 k-points, bands at 1 k-point): 17 s on 16 vCPUs (AMD EPYC).", "HSE06 single point, 2 runs (4 k-points, cell with vacuum): 93 s (80 atoms) and 2.1 min (60 atoms) on 16 vCPUs.", "Together these used 13 vCPU-hours.", "These runs were for 3 cuts of its faces together."]}}